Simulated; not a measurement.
{"series": "Wet etching by HO₂⁻, as an oxidant, with 3 further water molecules: Ge(GeH₃)–GeH₃, with OH or F on the centre", "what_changes": "the number of F groups on the centre", "about": "These values are gathered from the members' own records, and the series may have further members that aren't given here. A pair of members is compared in the methods that have both. The methods disagree on it if two put it in opposite orders, each by more than any stated margin, and it's otherwise too close to tell if one is within that margin. Signs are counted likewise. A percentage is null where the mean size is within the margin. Agreement between methods doesn't show that they're right.", "quantities": [{"quantity": "the free-energy barrier at 25 °C, in kJ/mol, as the largest rise from the separate reactants, their complex or an intermediate", "methods_and_checks": ["Each cluster is a free molecule, whose name gives the bond that breaks after a dash, or as atoms 1 and 2 of its SMILES, and one step's rate isn't a film's etch rate. The functionals' values are def2-TZVPD single points by PySCF 2.15.1, in SMD water unless another continuum is named, on B3LYP-D4's structures, which a learned potential proposed, and with B3LYP-D4's vibrations. Any CCSD(T) is Psi4 1.11's DLPNO, with MP2's correction to the basis limit and ωB97M-V's solvation. The separate reactants are the cluster alone, and the etchant with its waters, each at 1 mol/L but for water, which is pure. Every method's barrier is along the path whose top is the lowest found by ωB97M-V, though it may start from a minimum beside that path, and every method's highest free energy is on that same path, which needn't be the lowest by the other methods. These calculations missed their check against measurements. ωB97M-V's barriers are 13 kJ/mol (17%) off on average for molecules in water, and order 49 of 53 clearly different pairs rightly, but its differences are about as far off as the measured ones are large. Against films' etch rates it's 27 kJ/mol (30%) off for Si, Ge and their compounds, and 44 (54%) too low for metals' oxides. It orders only 24 of 35 clear pairs of films rightly, and wrongly makes nitride faster than silica in dilute HF, and Ge slower than Si in H₂O₂.", "In our oxidations by peroxides, ωB97M-V is on average 14 kJ/mol (about 12% of the barrier) above CCSD(T) at 100 highest saddles whose O–O is over 1.7 Å, by up to 49, but on average level with it at 292 shorter ones. So a barrier with a long O–O is probably too high, and its choice between two mechanisms with unlike O–O lengths is unreliable.", "The products' complex is the lowest oxidised form that was found, which may lie further steps beyond the last saddle."], "members": [{"member": "Ge(GeH₃)(OH)F–GeH₃", "note": "Oxidation in several steps.", "ωB97M-V": 75.3, "PBE0-D3(BJ)": 59.3, "r²SCAN-D4": 27.7, "LC-ωPBE-D3(BJ)": 101.5, "ωB97M-V in C-PCM": 81.4}, {"member": "Ge(GeH₃)F₂–GeH₃", "note": "Oxidation in several steps.", "ωB97M-V": 87.3, "PBE0-D3(BJ)": 66.3, "r²SCAN-D4": 49.0, "LC-ωPBE-D3(BJ)": 109.9, "ωB97M-V in C-PCM": 97.2}], "agreement": {"margin": 4.0, "all methods": {"on_each_member's_sign": {"agree": 2, "disagree": 0}, "on_each_pair's_order": {"agree": 1, "disagree": 0}}, "PBE0-D3(BJ) against ωB97M-V": {"on_each_member's_sign": {"agree": 2, "disagree": 0}, "on_each_pair's_order": {"agree": 1, "disagree": 0}, "mean_difference": -18.5, "mean_absolute_difference_as_percent_of_the_mean_size": 22.8, "mean_absolute_difference_in_changes_between_members_as_percent_of_their_mean_size": 41.7}, "r²SCAN-D4 against ωB97M-V": {"on_each_member's_sign": {"agree": 2, "disagree": 0}, "on_each_pair's_order": {"agree": 1, "disagree": 0}, "mean_difference": -42.9, "mean_absolute_difference_as_percent_of_the_mean_size": 52.8, "mean_absolute_difference_in_changes_between_members_as_percent_of_their_mean_size": 77.5}, "LC-ωPBE-D3(BJ) against ωB97M-V": {"on_each_member's_sign": {"agree": 2, "disagree": 0}, "on_each_pair's_order": {"agree": 1, "disagree": 0}, "mean_difference": 24.4, "mean_absolute_difference_as_percent_of_the_mean_size": 30.0, "mean_absolute_difference_in_changes_between_members_as_percent_of_their_mean_size": 30.0}, "ωB97M-V in C-PCM against ωB97M-V": {"on_each_member's_sign": {"agree": 2, "disagree": 0}, "on_each_pair's_order": {"agree": 1, "disagree": 0}, "mean_difference": 8.0, "mean_absolute_difference_as_percent_of_the_mean_size": 9.8, "mean_absolute_difference_in_changes_between_members_as_percent_of_their_mean_size": 31.7}}}, {"quantity": "the path's highest free energy above the separate reactants at 25 °C, in kJ/mol", "methods_and_checks": ["Each cluster is a free molecule, whose name gives the bond that breaks after a dash, or as atoms 1 and 2 of its SMILES, and one step's rate isn't a film's etch rate. The functionals' values are def2-TZVPD single points by PySCF 2.15.1, in SMD water unless another continuum is named, on B3LYP-D4's structures, which a learned potential proposed, and with B3LYP-D4's vibrations. Any CCSD(T) is Psi4 1.11's DLPNO, with MP2's correction to the basis limit and ωB97M-V's solvation. The separate reactants are the cluster alone, and the etchant with its waters, each at 1 mol/L but for water, which is pure. Every method's barrier is along the path whose top is the lowest found by ωB97M-V, though it may start from a minimum beside that path, and every method's highest free energy is on that same path, which needn't be the lowest by the other methods. These calculations missed their check against measurements. ωB97M-V's barriers are 13 kJ/mol (17%) off on average for molecules in water, and order 49 of 53 clearly different pairs rightly, but its differences are about as far off as the measured ones are large. Against films' etch rates it's 27 kJ/mol (30%) off for Si, Ge and their compounds, and 44 (54%) too low for metals' oxides. It orders only 24 of 35 clear pairs of films rightly, and wrongly makes nitride faster than silica in dilute HF, and Ge slower than Si in H₂O₂.", "In our oxidations by peroxides, ωB97M-V is on average 14 kJ/mol (about 12% of the barrier) above CCSD(T) at 100 highest saddles whose O–O is over 1.7 Å, by up to 49, but on average level with it at 292 shorter ones. So a barrier with a long O–O is probably too high, and its choice between two mechanisms with unlike O–O lengths is unreliable.", "The products' complex is the lowest oxidised form that was found, which may lie further steps beyond the last saddle."], "members": [{"member": "Ge(GeH₃)(OH)F–GeH₃", "ωB97M-V": 74.2, "PBE0-D3(BJ)": 59.3, "r²SCAN-D4": 27.5, "LC-ωPBE-D3(BJ)": 101.5, "ωB97M-V in C-PCM": 61.2}, {"member": "Ge(GeH₃)F₂–GeH₃", "ωB97M-V": 70.2, "PBE0-D3(BJ)": 53.0, "r²SCAN-D4": 28.5, "LC-ωPBE-D3(BJ)": 96.6, "ωB97M-V in C-PCM": 58.1}], "agreement": {"margin": 4.0, "all methods": {"on_each_member's_sign": {"agree": 2, "disagree": 0}, "on_each_pair's_order": {"agree": 0, "disagree": 0, "too_close_to_tell": 1}}, "PBE0-D3(BJ) against ωB97M-V": {"on_each_member's_sign": {"agree": 2, "disagree": 0}, "on_each_pair's_order": {"agree": 0, "disagree": 0, "too_close_to_tell": 1}, "mean_difference": -16.1, "mean_absolute_difference_as_percent_of_the_mean_size": 22.2, "mean_absolute_difference_in_changes_between_members_as_percent_of_their_mean_size": null}, "r²SCAN-D4 against ωB97M-V": {"on_each_member's_sign": {"agree": 2, "disagree": 0}, "on_each_pair's_order": {"agree": 0, "disagree": 0, "too_close_to_tell": 1}, "mean_difference": -44.2, "mean_absolute_difference_as_percent_of_the_mean_size": 61.2, "mean_absolute_difference_in_changes_between_members_as_percent_of_their_mean_size": null}, "LC-ωPBE-D3(BJ) against ωB97M-V": {"on_each_member's_sign": {"agree": 2, "disagree": 0}, "on_each_pair's_order": {"agree": 0, "disagree": 0, "too_close_to_tell": 1}, "mean_difference": 26.8, "mean_absolute_difference_as_percent_of_the_mean_size": 37.2, "mean_absolute_difference_in_changes_between_members_as_percent_of_their_mean_size": null}, "ωB97M-V in C-PCM against ωB97M-V": {"on_each_member's_sign": {"agree": 2, "disagree": 0}, "on_each_pair's_order": {"agree": 0, "disagree": 0, "too_close_to_tell": 1}, "mean_difference": -12.6, "mean_absolute_difference_as_percent_of_the_mean_size": 17.4, "mean_absolute_difference_in_changes_between_members_as_percent_of_their_mean_size": null}}}]}